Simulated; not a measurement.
{"formula": "Sr2AuO2F", "space_group": "R-3m", "property": "phonon spectrum", "method": {"name": "harmonic phonons by finite displacements in r²SCAN", "program": "Our DFT code for the forces and phonopy 4.13 for the interpolation, with our own scripts for the force constants and sums", "known_error": "In our tests of r²SCAN, 11 of 136 crystals with a measured structure had an imaginary mode, and in 7 crystals whose lowest mode was at 20i to 73i cm⁻¹, VASP's lay within 9 cm⁻¹ of it."}, "notes": ["The force constants are from frozen waves at 8 distinct wavevectors, on a superlattice that is at least 15 Å across.", "The LO–TO splitting is from Born charges and ε∞ found by perturbation theory in our DFT code with r²SCAN.", "The optical frequencies at Γ are without the shift of the longitudinal modes.", "The zone's boundary is listed only where a wave doubles the cell.", "The dispersion's lines are in the reciprocal axes of the conventional cell, and run from Γ up to the wave that doubles the primitive cell. A point with * is interpolated, which is least sure for the lowest branches, and can make a real mode imaginary. At ζ = 0 the longitudinal modes have their shift for that direction.", "A negative frequency is an imaginary one.", "Wavevectors q are in the reciprocal axes of the conventional cell.", "The values leave out spin–orbit coupling.", "The remaining notes are on the crystal's structure and ground state.", "In our tests on compounds of Rh, Ir, Pd, Pt or Au with oxygen or a halogen, the gap in r²SCAN was typically 30 to 50% narrower than HSE06's, which may itself be too wide.", "With spin–orbit coupling a gap in r²SCAN is usually too narrow, so it needn't be nearer the real one than the gap without."], "caution": "Some of these results are doubtful; see the notes after them.", "values": {"has_imaginary_modes": true, "most_imaginary_frequency_cm-1": -36, "most_imaginary_at": "q = (0, 1/2, 1)", "highest_frequency_cm-1": 622, "optical_frequencies_at_gamma_cm-1": [62, 62, 91, 91, 98, 137, 137, 143, 214, 355, 355, 386, 386, 554, 599], "highest_longitudinal_frequency_at_gamma_cm-1": 622, "frequencies_at_zone_boundary_cm-1": {"q = (0, 1/2, 1)": [-36, 42, 53, 71, 78, 90, 100, 155, 161, 176, 219, 220, 344, 375, 398, 423, 533, 566], "q = (0, 0, 3/2)": [28, 28, 39, 39, 44, 97, 97, 106, 137, 137, 162, 281, 357, 357, 385, 385, 599, 622], "q = (1/2, 0, 1/2)": [42, 44, 68, 72, 80, 86, 103, 140, 155, 178, 211, 231, 344, 375, 405, 422, 525, 568]}, "dispersion_cm-1": {"(ζ, 0, 0)": {"ζ = 0": [0, 0, 0, 62, 62, 91, 96, 98, 137, 143, 184, 214, 355, 355, 386, 448, 554, 599], "ζ = 3/8*": [39, 50, 55, 67, 78, 98, 100, 143, 152, 181, 196, 217, 346, 377, 396, 434, 530, 572], "ζ = 3/4": [27, 42, 52, 54, 78, 101, 108, 137, 146, 147, 178, 211, 350, 380, 391, 425, 562, 579], "ζ = 9/8*": [24, 24, 48, 53, 62, 96, 97, 124, 133, 138, 171, 238, 355, 369, 383, 413, 583, 600], "ζ = 3/2": [-36, 42, 53, 71, 78, 90, 100, 155, 161, 176, 219, 220, 344, 375, 398, 423, 533, 566]}, "(ζ, ζ, 0)": {"ζ = 0": [0, 0, 0, 62, 62, 91, 96, 98, 137, 143, 184, 214, 355, 355, 386, 448, 554, 599], "ζ = 1/6*": [34, 44, 57, 58, 90, 101, 110, 133, 145, 169, 188, 198, 351, 378, 390, 440, 537, 578], "ζ = 1/4": [27, 55, 56, 67, 90, 110, 117, 140, 162, 186, 200, 210, 352, 369, 402, 426, 525, 568], "ζ = 1/3*": [-19, 52, 55, 78, 81, 112, 133, 149, 166, 192, 202, 213, 358, 359, 412, 412, 523, 564], "ζ = 1/2": [-36, 42, 53, 71, 78, 90, 100, 155, 161, 176, 219, 220, 344, 375, 398, 423, 533, 566]}, "(0, 0, ζ)": {"ζ = 0": [0, 0, 0, 62, 62, 91, 91, 137, 137, 139, 143, 281, 355, 355, 386, 386, 599, 622], "ζ = 3/8*": [7, 7, 16, 60, 60, 93, 93, 129, 137, 137, 151, 281, 355, 355, 386, 386, 599, 622], "ζ = 3/4*": [15, 15, 30, 53, 53, 95, 95, 118, 137, 137, 157, 281, 356, 356, 385, 385, 599, 622], "ζ = 9/8*": [23, 23, 40, 45, 45, 97, 97, 110, 137, 137, 161, 281, 357, 357, 385, 385, 599, 622], "ζ = 3/2": [28, 28, 39, 39, 44, 97, 97, 106, 137, 137, 162, 281, 357, 357, 385, 385, 599, 622]}}, "density_of_states": {"bin_width_cm-1": 40, "percent_of_modes": [6, 17, 14, 11, 10, 7, 0, 0, 6, 9, 7, 0, 0, 5, 6, 0], "percent_imaginary": 1.7}, "mean_frequency_cm-1": null, "zero_point_energy_meV_per_atom": null, "vibrational_entropy_J_per_K_mol_atoms": null, "isochoric_heat_capacity_J_per_K_mol_atoms": null}, "structure": {"cell": {"a": 3.995, "c": 24.857}, "sites": [["Sr", "6c", 0, 0, 0.2292], ["Au", "3a", 0, 0, 0], ["O", "6c", 0, 0, 0.0807], ["F", "3b", 0, 0, 0.5]], "relaxed_in": "r²SCAN", "starting_structure": "a guess, made by putting other elements into a structure that a learned potential had relaxed, and scaling its cell"}, "ground_state": {"method": "r²SCAN", "program": "our DFT code", "energy_above_hull_meV_per_atom": 84, "magnetic_order": "none"}, "notes_on_the_results": {"notes": ["There are imaginary modes at 2 of the 8 wavevectors that were calculated. The lowest calculated mode is 36i cm⁻¹ at q = (0, 1/2, 1). It has 60% of its kinetic energy on Au, 17% on Sr, 12% on O and 11% on F, and moves the atoms mostly along c. F moves furthest. So the crystal would distort at 0 K, unless zero-point motion prevents it. Heat can make such a structure stable, which harmonic phonons can't show.", "The sums over the modes don't count as values, since they need every mode to be real. With every imaginary mode, which is 1.7% of all, taken as a real one of the same size, the sums over the zone give a mean frequency of 223 cm⁻¹, a zero-point energy of 41.4 meV per atom, and at 298 K an entropy of 33.9 and a heat capacity of 21.9 J/(K·mol of atoms). The lowest gap in the spectrum runs from 281 to 344 cm⁻¹."]}, "run_times": {"this_property": ["Our DFT code, r²SCAN single point, 9 runs (6 atoms, 256 k-points): 15 to 38 s each on 4 vCPUs (Intel Xeon), summing to 2.9 min.", "Our DFT code, r²SCAN single point, 40 runs: from 8 s (12 atoms, 128 k-points) to 2.7 min (24 atoms, 64 k-points) on 16 vCPUs (Intel Xeon), summing to 22 min.", "Our DFT code, r²SCAN DFPT permittivity and Born charges with their ground state (6 atoms, 196 k-points, further k-points of its own for the field's response): 16 s on 16 vCPUs (Intel Xeon).", "phonopy, phonon spectrum and thermal properties from given force constants (6 atoms): 2 s on 4 vCPUs (AMD EPYC).", "phonopy, phonon density of states from given force constants (6 atoms): 2 s on 4 vCPUs (AMD EPYC).", "phonopy, phonon dispersion from given force constants (6 atoms): 2 s on 4 vCPUs (AMD EPYC).", "Together these used 6.1 vCPU-hours."]}}